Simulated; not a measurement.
{"property": "structure and energy of a dislocation's core", "host": "ZnSe", "host_structure": "zinc-blende", "dislocation": "Frank partial of interstitial type", "burgers_vector": "1/3⟨111⟩, 3.27 Å long", "line": "⟨110⟩", "fault_plane": "{111}", "form": "a bonding that the learned potential proposed", "series": "The Frank partial of interstitial type by host and by form, and the dislocations of ZnSe.", "cell": "A periodic cell of 312 atoms, 8.0 Å long along the line, has two straight dislocations of opposite sign, joined by a ribbon of extrinsic stacking fault. Each lies 20 Å from the nearest other, and the cell was strained to cancel its mean stress, except along the line. The two cores are chemically unlike, and can carry opposite charges, which shifts each one's electrostatic potential.", "method": "Plane-wave PAW DFT, at 0 K, with no vibrations or spin–orbit coupling. Every run has a cutoff of 330 eV (the middle of its fade, and below the program's default for many elements), with the DFT code's larger frozen core for Se, and Gaussian smearing of 0.01 eV. r²SCAN relaxed the structures, at its own lattice. The values in HSE06 and a dielectric-dependent r²SCAN hybrid (15.6% exact exchange, which is 1/ε∞ in r²SCAN) are single points on those. Each supercell's energy follows the DFT code's search for lower electronic states, magnetic ones included. Forces are under 0.005 eV/Å on a 1×1×2 k-mesh that is shifted by a quarter step. The final energies and bands are on Γ-centred meshes, of 1×1×6 in r²SCAN, and 1×1×4 in HSE06 and the dielectric-dependent r²SCAN hybrid.", "search": "Classical potentials, fitted to other crystals of this sort or to this one, relaxed 7854 starts from elasticity, some after heating. DFT relaxed 3 of their low or well-known forms. The learned potential PET-MAD then relaxed 640 random leaps from the lowest, and DFT relaxed 6 of its other forms. Only neutral, stoichiometric cells of this period were tried.", "definition": "Energies are for each Å of one dislocation, as the mean of the two. The excess is over the same atoms in the perfect crystal, and depends on this cell. The core's energy is that less the array's anisotropic elastic energy and the fault's, such that a lone dipole of width d along x has 2 E_core + 2 K ln(d/b) + γd. So it depends on the choice of b as the core's radius. The excess volume is the cell's over the crystal's for the same atoms, at the crystal's length along the line. Forms are compared by the core's energy, with r²SCAN's elastic and fault energies in every method.", "known_errors": "This kind of calculation missed its check against measurements. Only 4 of 11 HSE06 level depths were within a factor of 1.5 (median error 61%), and those of partials in CdTe, ZnSe and GaN, which charge each other in these cells, were 680–850% too deep. r²SCAN matched 9 of 11 imaged forms, no better than guessing, missing AlN's edge and GaN's mixed core. Two spacings in CdTe were 1% and 11% too wide. Energies and bond lengths are unchecked. For the lowest forms of 12 partials and Lomer dislocations, a cell with 1.8 times the atoms changed the core's energy by 0.005 eV/Å (2%) on average, and the array's HSE06 gap by 0.05 eV (5%). Split and metallic cores can change several times as much. In 19 random cases, twice as many leaps from another seed found a lower form twice, by up to 0.015 eV/Å (4%), and once missed the first search's, by 0.07 eV/Å (12%). In 58 tests of r²SCAN, PBEsol and RPBE on small cells, these settings gave forces within 0.5% of those at 600 eV with the default cores.", "excess_energy_eV_per_ang": {"r²SCAN": 0.911, "HSE06": 0.909, "dielectric-dependent r²SCAN hybrid": 0.948}, "agreement": "They span 0.039 eV/Å, or 4% of their mean size.", "in_r²SCAN": {"core_energy_eV_per_ang": 0.764, "elastic_energy_eV_per_ang": 0.135, "prefactor_K_eV_per_ang": 0.24, "fault_energy_mJ_per_m2": 19, "excess_volume_ang3_per_ang": 0.9, "crystal": {"lattice_ang": {"a": 5.667}, "stiffness_GPa": {"C11": 90, "C12": 53, "C44": 41}}}, "forms": {"energy_over_r²SCAN's_lowest_form_eV_per_ang": {"a bonding that the learned potential proposed": {"r²SCAN": 0.0, "HSE06": 0.0, "dielectric-dependent r²SCAN hybrid": 0.0}, "another bonding, which relaxed from the start '5/7 ring, with every atom fourfold' (rings as seen along the line)": {"r²SCAN": 0.03, "HSE06": 0.023, "dielectric-dependent r²SCAN hybrid": 0.026}}, "agreement": "No method puts another form more than 0.005 eV/Å below r²SCAN's lowest."}, "Kohn_Sham_levels": {"about": "In eV above the perfect crystal's valence edge, as the potential at the atoms farthest from the cores places it, and at the mesh's k-points. They include the shifts from the array's strain and its fault. Where has_gap is false, bands overlap or are partly filled. bands has up to four filled and four empty ones that reach into the gap (in a magnetic cell each is one spin's), each as its lowest and highest level, its filling, and at its end nearest mid-gap its shares within 2.3 bonds of the Zn core and the Se core (where an even spread gives 0.11).", "r²SCAN": {"crystal's_gap": 1.88, "highest_filled_level": 0.58, "lowest_empty_level": 1.69, "has_gap": true}, "HSE06": {"crystal's_gap": 2.42, "highest_filled_level": 0.64, "lowest_empty_level": 2.22, "has_gap": true, "bands": [[0.1, 0.27, 1.0, 0.06, 0.47], [0.1, 0.34, 1.0, 0.02, 0.69], [0.12, 0.43, 1.0, 0.83, 0.02], [0.54, 0.64, 1.0, 0.92, 0.0], [2.22, 2.71, 0.0, 0.18, 0.2]]}, "dielectric-dependent r²SCAN hybrid": {"crystal's_gap": 2.83, "highest_filled_level": 0.63, "lowest_empty_level": 2.59, "has_gap": true}}, "structure_in_r²SCAN": {"about": "z is along the line, and y normal to {111}. The atoms nearest to a core are given as element, x, y and z in Å from its middle, and Löwdin charge in e (less the cell's mean). Atoms count as bonded within 1.2 times the crystal's bond, and like ones that share no unlike neighbour within 1.22 times their covalent radii's sum and 1.4 bonds (1.5 if both lack a neighbour). A core is named after the element of most of its oddly bonded atoms.", "cell_ang": [[20.89, -21.32, -0.09], [20.73, 21.32, -0.13], [0.0, 0.0, 8.01]], "Zn core": {"period_ang": 8.01, "in_8.01_ang_of_line": {"rings_of_3_4_5_or_7_atoms": {"5": 3, "7": 5}, "atoms_without_their_four_usual_neighbours": {"Zn bonded to 2 Se and 1 Zn": 2, "Zn bonded to 2 Se and 2 Zn": 2}}, "shortest_and_longest_bonds_ang": {"Zn–Se": [2.39, 2.63], "Zn–Zn": [2.38, 2.54]}, "least_and_greatest_bond_angle_deg": [73, 153], "least_and_greatest_Voronoi_volume_percent_over_the_crystal's": [-9.9, 8.5], "electron's_potential_energy_around_it_over_the_far_atoms'_eV": 0.01, "atoms": ["Zn 0.47 -0.58 0.13 0.65", "Zn 0.41 -0.73 3.41 0.79", "Zn 1.13 1.04 1.75 0.77", "Zn 1.15 1.06 4.83 0.72", "Se -1.28 -1.30 6.32 -1.17", "Se -1.63 -1.54 2.33 -1.18", "Zn -2.56 -0.34 0.23 1.13", "Zn -2.58 -0.31 4.32 1.13", "Se 2.19 -2.39 3.88 -1.21", "Se 2.22 -2.36 7.94 -1.21", "Se 0.81 3.19 6.01 -1.17", "Se 3.32 0.59 5.96 -1.21", "Se -2.55 2.26 0.13 -1.13", "Se -2.54 2.28 4.13 -1.14", "Se 0.83 3.39 2.05 -1.18", "Se 3.54 0.61 1.99 -1.22", "Zn -0.48 3.68 0.03 1.16", "Zn -0.50 3.81 4.07 1.15", "Zn 3.42 -1.80 5.90 1.17", "Zn 3.50 -1.79 1.91 1.16", "Zn -1.37 -3.87 6.24 1.14", "Zn -1.45 -4.07 2.24 1.15"]}, "Se core": {"period_ang": 4.01, "in_8.01_ang_of_line": {"rings_of_3_4_5_or_7_atoms": {"4": 1, "5": 3, "7": 6}, "atoms_without_their_four_usual_neighbours": {"Se bonded to 1 Se and 2 Zn": 1, "Se bonded to 1 Se and 3 Zn": 3, "Se bonded to 3 Zn": 2, "Zn bonded to 5 Se": 1}}, "shortest_and_longest_bonds_ang": {"Zn–Se": [2.39, 2.94], "Se–Se": [2.42, 2.43]}, "least_and_greatest_bond_angle_deg": [75, 159], "least_and_greatest_Voronoi_volume_percent_over_the_crystal's": [-7.0, 13.5], "electron's_potential_energy_around_it_over_the_far_atoms'_eV": 0.05, "atoms": ["Se 0.31 0.76 5.99 -0.63", "Se 0.31 0.76 1.98 -0.63", "Zn -1.68 0.90 4.16 1.16", "Zn -1.68 0.90 0.15 1.16", "Zn 1.49 -1.42 6.02 1.15", "Zn 1.49 -1.42 2.01 1.15", "Se -0.52 -2.54 1.34 -1.14", "Se -0.53 -2.54 5.34 -1.14", "Se -2.97 0.22 2.15 -1.13", "Se -2.97 0.22 6.15 -1.13", "Se 1.54 2.85 5.99 -0.68", "Se 1.54 2.85 1.99 -0.68", "Se 2.87 -1.84 7.98 -1.13", "Se 2.87 -1.84 3.97 -1.13", "Zn -2.77 -2.19 2.09 1.17", "Zn -2.77 -2.19 6.09 1.17", "Se -1.88 3.32 4.04 -1.16", "Se -1.88 3.33 0.03 -1.16", "Zn 0.44 3.88 8.00 1.15", "Zn 0.45 3.88 3.99 1.15"]}}, "run_times": ["r²SCAN relaxations of a clean dipole's atoms and cell, in the DFT code, 5 runs (312 atoms): 39 to 53 s each on one H200.", "r²SCAN single point of a clean dipole, with a search for lower electronic states, in the DFT code (312 atoms): 23 s on one H200.", "HSE06 single point of a clean dipole, with a search for lower electronic states, in the DFT code (312 atoms): 48 s on one H200.", "dielectric-dependent r²SCAN hybrid single point of a clean dipole, with a search for lower electronic states, in the DFT code (312 atoms): 73 s on one H100.", "r²SCAN relaxations of the stacking fault alone, in the DFT code (14 atoms): 72 s on 8 vCPUs (AMD EPYC).", "a search for other forms of the cores, with the learned potential PET-MAD, 4 runs (312 atoms): 329 to 624 s each on 16 vCPUs (AMD EPYC, Intel Xeon).", "r²SCAN single point of the perfect supercell, with a search for lower electronic states, in the DFT code (288 atoms): 22 s on one H200.", "HSE06 single point of the perfect supercell, with a search for lower electronic states, in the DFT code (288 atoms): 31 s on one H100.", "dielectric-dependent r²SCAN hybrid single point of the perfect supercell, with a search for lower electronic states, in the DFT code (288 atoms): 44 s on one H200.", "r²SCAN relaxations of a clean dipole's atoms and cell, in the DFT code, 3 runs (312 atoms): 44 to 50 s each on one H100."]}